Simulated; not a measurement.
{"series": "Adsorption of compounds of Ti on bare Cu₂O(111)", "what_changes": "the ligands", "about": "These values are gathered from the members' own records, and the series may have further members that aren't given here. A pair of members is compared in the methods that have both. The methods disagree on it if two put it in opposite orders, each by more than any stated margin, and it's otherwise too close to tell if one is within that margin. Signs are counted likewise. A percentage is null where the mean size is within the margin. Agreement between methods doesn't show that they're right.", "quantities": [{"quantity": "adsorption energy, in eV", "methods_and_checks": ["Plane-wave PAW DFT, with one adsorbate in a periodic slab's cell. A learned potential proposed the poses, r²SCAN+rVV10 relaxed the best, and the other functionals took its lowest structure, which they relaxed again on metals and left as it was elsewhere, so another form may be lower in them. Each value is for the lowest structure found in which the adsorbate stays whole, counted from the clean slab and the free adsorbate, and is negative for binding. A member that reacted in every start, or in effect in its lowest structure, is missing. Reactions weren't searched for and no barrier was calculated, so a member with no remark on a lower product may be only metastable too. Members can also differ in their cell, as each one's coverage shows, and unlike surfaces in their slab's thickness and in how fully they're ended."], "members": [{"member": "TiCl4", "note": "0.8 per nm²; Ti bonded to the surface's O at 1.90 Å; counted from a metastable form of the clean slab; its class is unchecked against measurements; its own record has a doubt", "r²SCAN+rVV10": -3.08, "rev-vdW-DF2": -2.71, "RPBE-D3": -2.66, "HSE06-D3": -3.47, "ωB97M-V": -3.16}, {"member": "Ti(NMe2)4", "note": "0.8 per nm²; Ti bonded to the surface's O at 1.95 Å, with 1 Ti–N bond much stretched; counted from another form of the clean slab, 0.12 eV below its first in r²SCAN+rVV10; its class is unchecked against measurements; its own record has a doubt", "r²SCAN+rVV10": -3.41, "rev-vdW-DF2": -2.82, "RPBE-D3": -3.55, "HSE06-D3": -3.61, "ωB97M-V": -3.6}, {"member": "Ti(OiPr)4", "note": "0.8 per nm²; Ti bonded to the surface's O at 1.98 Å; counted from another form of the clean slab, 0.12 eV below its first in r²SCAN+rVV10; its class is unchecked against measurements", "r²SCAN+rVV10": -3.44, "rev-vdW-DF2": -2.77, "RPBE-D3": -3.29, "HSE06-D3": -3.78, "ωB97M-V": -3.74}], "agreement": {"margin": 0.05, "all methods": {"on_each_member's_sign": {"agree": 3, "disagree": 0}, "on_each_pair's_order": {"agree": 2, "disagree": 1}}, "rev-vdW-DF2 against r²SCAN+rVV10": {"on_each_member's_sign": {"agree": 3, "disagree": 0}, "on_each_pair's_order": {"agree": 2, "disagree": 0, "too_close_to_tell": 1}, "mean_difference": 0.543, "mean_absolute_difference_as_percent_of_the_mean_size": 16.4, "mean_absolute_difference_in_changes_between_members_as_percent_of_their_mean_size": 83.3}, "RPBE-D3 against r²SCAN+rVV10": {"on_each_member's_sign": {"agree": 3, "disagree": 0}, "on_each_pair's_order": {"agree": 2, "disagree": 0, "too_close_to_tell": 1}, "mean_difference": 0.143, "mean_absolute_difference_as_percent_of_the_mean_size": 7.2, "mean_absolute_difference_in_changes_between_members_as_percent_of_their_mean_size": 155.6}, "HSE06-D3 against r²SCAN+rVV10": {"on_each_member's_sign": {"agree": 3, "disagree": 0}, "on_each_pair's_order": {"agree": 2, "disagree": 0, "too_close_to_tell": 1}, "mean_difference": -0.31, "mean_absolute_difference_as_percent_of_the_mean_size": 9.4, "mean_absolute_difference_in_changes_between_members_as_percent_of_their_mean_size": 52.8}, "ωB97M-V against r²SCAN+rVV10": {"on_each_member's_sign": {"agree": 3, "disagree": 0}, "on_each_pair's_order": {"agree": 2, "disagree": 0, "too_close_to_tell": 1}, "mean_difference": -0.19, "mean_absolute_difference_as_percent_of_the_mean_size": 5.7, "mean_absolute_difference_in_changes_between_members_as_percent_of_their_mean_size": 61.1}}}]}